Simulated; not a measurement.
{"series": "Competing phases: perovskite ATiO₃ with 7 Zr for Ti in 8 formula units, with its cations in a quasi-random order, stress-free", "what_changes": "A", "about": "These values are gathered from the members' own records, and the series may have further members that aren't given here. A pair of members is compared in the methods that have both. The methods disagree on it if two put it in opposite orders, each by more than any stated margin, and it's otherwise too close to tell if one is within that margin. Signs are counted likewise. A percentage is null where the mean size is within the margin. Agreement between methods doesn't show that they're right.", "quantities": [{"quantity": "its energy over the compounds into which it could split, in meV per formula unit", "methods_and_checks": ["DFT in VASP at 0 K, in small ordered cells, from structures that the learned potential PET-MAD proposed. Each functional has its own relaxations, but for HSE06, which is on the r²SCAN+rVV10 structures. For such cells it has no check against measurements. A doped cell is one arrangement in one shape of cell, either of which can decide the sign of a change."], "members": [{"member": "Ba", "r²SCAN+rVV10": 27.8, "PBEsol": 29.0, "LDA": 30.4, "HSE06": 26.6}, {"member": "Ca", "r²SCAN+rVV10": 41.0, "PBEsol": 37.5, "LDA": 40.1, "HSE06": 40.0}, {"member": "Sr", "r²SCAN+rVV10": 44.2, "PBEsol": 41.5, "LDA": 44.9, "HSE06": 43.3}], "agreement": {"margin": 1.5, "all methods": {"on_each_member's_sign": {"agree": 3, "disagree": 0}, "on_each_pair's_order": {"agree": 3, "disagree": 0}}, "PBEsol against r²SCAN+rVV10": {"on_each_member's_sign": {"agree": 3, "disagree": 0}, "on_each_pair's_order": {"agree": 3, "disagree": 0}, "mean_difference": -1.67, "mean_absolute_difference_as_percent_of_the_mean_size": 6.5, "mean_absolute_difference_in_changes_between_members_as_percent_of_their_mean_size": 28.7}, "LDA against r²SCAN+rVV10": {"on_each_member's_sign": {"agree": 3, "disagree": 0}, "on_each_pair's_order": {"agree": 3, "disagree": 0}, "mean_difference": 0.8, "mean_absolute_difference_as_percent_of_the_mean_size": 3.7, "mean_absolute_difference_in_changes_between_members_as_percent_of_their_mean_size": 21.3}, "HSE06 against r²SCAN+rVV10": {"on_each_member's_sign": {"agree": 3, "disagree": 0}, "on_each_pair's_order": {"agree": 3, "disagree": 0}, "mean_difference": -1.03, "mean_absolute_difference_as_percent_of_the_mean_size": 2.7, "mean_absolute_difference_in_changes_between_members_as_percent_of_their_mean_size": 1.8}}}]}